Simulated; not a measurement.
{"material": "C2/m NbAs₂(001) on Cmc2₁ K₂S₃(110)", "family": "metals on semiconductors and insulators", "design": {"substrate": "K2S3", "film": "NbAs2", "fit": 1}, "method": "One abrupt interface between two stoichiometric slabs in vacuum, at 0 K, with the film strained to the substrate. Indices are on the axes of each space group's standard setting. Each crystal was relaxed beforehand in r²SCAN+rVV10 in VASP. The learned potential PET-MAD ranked its faces and endings, and with D3 chose the arrangement, and but for magnetic metals and some other magnets set the film's thinning and inner displacements and each slab's far face, which DFT holds as they are. r²SCAN+rVV10 in our DFT code (PAW, 480 eV, dipole correction) relaxed up to 6 Å on each side of the interface, and the same atoms of each slab alone, for up to three pairs of endings. The values are those of the pair with the highest work of separation less the cost of its two cuts, which is the potential's less what the bare slabs gain in DFT. Band edges are those of the unstrained bulk crystals in HSE06, plus any spin–orbit shift from r²SCAN in VASP, lined up by the atoms' potentials in each slab's middle, and followed to the interface along any field there.", "check_against_measurements": {"summary": "The barriers were compared with published measurements on 249 pairs, whatever face was measured and with a pair's two barriers related by its measured gap, and were 0.45 eV off for electrons and 0.53 for holes (root mean square), with the largest misses on wide gaps. Their differences between two substrates under one metal beat predicting none, though for electrons only narrowly without the gaps of over 5 eV, but those between two metals on one substrate didn't: they were 0.44 eV off against 0.38, though 70% of those measured at 0.2 eV or more had the right sign. The works were compared with those of 62 pairs, mostly from liquid drops on ceramics or glass and then raised by 28% (the median by which the solid metals' calculated surface energies exceed their liquids' measured surface tensions), and were 0.76 J/m² too high on average, most of all on nitrides, SiC and diamond, and their differences were worse than predicting none (1.04 against 0.54 J/m²). The dipole is unchecked. Where two metals' barriers were calculated to differ by 0.65 eV or more, the measured difference was typically a third of that, so a ranking of metals is the calculation's, and may not hold in real contacts. The 25 electron barriers that were calculated at 0.6 eV or less, with 1.5 eV or more for holes, were 0.5 eV too low on average. About a fifth of the library was added after this comparison: most of its magnets, ordered alloys and semimetals, every crystal of over 24 atoms, and those with Pr, Nd or a noble gas. Eleven electron barriers with those metals, seven of them Cr's, were then 0.77 eV off, or 0.43 without Cr on BN, which was 2.2 eV too low. Three more were stopped unfinished.", "properties": {"electron barrier": {"bar": "missed, with an error in a change of substrate of 0.63 eV, against a bar of 0.40 and 1.31 for predicting no change", "least_change_taken_as_resolved": "0.65 eV"}, "hole barrier": {"bar": "missed, with an error in a change of substrate of 0.80 eV, against a bar of 0.40 and 1.71 for predicting no change", "least_change_taken_as_resolved": "0.8 eV"}}, "failed": {"a barrier's change between two metals on one substrate": "an error of 0.44 eV, against a bar of 0.40 and 0.38 for predicting no change", "work of separation": "an error in a change of 1.04 J/m², against a bar of 0.45 and 0.54 for predicting no change"}}, "known_limit": "Against measurements of liquid metals on crystals with a gap, this method's works of separation did worse than predicting no change. They are those of ideal, clean faces, and can be many times the measured ones, above all on diamond, SiC and nitrides.", "warnings": ["Nothing tests how far the two crystals would react in time, or whether this interface could be grown. Other faces, endings or oxygen contents can give very different values."], "caution": "Some of these results are doubtful; see the notes after them.", "substrate": {"formula": "K2S3", "space_group": "Cmc2_1", "lattice_lengths_A": [7.272, 9.871, 7.346], "face": "(110)", "cells_in_the_ending": 1, "outer_planes_before_relaxing": "KS, S at 1.3 Å, KS at 2.0 Å, KS at 3.0 Å", "on_the_relaxed_bare_face": "each element's outermost atom lies at a depth of 0.0 Å for S and 0.1 Å for K", "hse06_gap_eV": 2.37, "r2scan_rvv10_gap_without_spin_orbit_coupling_eV": 1.57, "spin_orbit_coupling_included": false, "bare_ionisation_energy_eV": 4.4, "bare_electron_affinity_eV": 2.03}, "film": {"formula": "NbAs2", "space_group": "C2/m", "lattice_lengths_A": [9.362, 3.405, 7.82], "face": "(001)", "cells_in_the_ending": 1, "outer_planes_before_relaxing": "Nb, As at 0.6 Å, As at 2.1 Å, Nb at 2.7 Å", "on_the_relaxed_bare_face": "each element's outermost atom lies at a depth of 0.0 Å for As and 0.6 Å for Nb", "note": "The lattice lengths are the unstrained crystal's, and the bare levels the strained film's.", "bare_work_function_eV": 4.45}, "fit": "6 cells of NbAs₂(001) on 2 of K₂S₃(110), with [1-10] along [1-1-2], in 90.1 Å² and 152 atoms; the film is strained by −1.1% and −4.7% in the plane and +1.8% along its normal", "values": {"electron_barrier_eV": 1.7, "hole_barrier_eV": 0.67, "work_of_separation_J_per_m2": 1.55, "shortest_distance_across_A": 2.36, "interface_dipole_eV": 0.72}, "standard_errors": {}, "definitions": {"electron_barrier_eV": "The substrate's conduction edge less the Fermi level.", "hole_barrier_eV": "The Fermi level less the substrate's valence edge.", "work_of_separation_J_per_m2": "The energy to part the interface into two relaxed slabs, with the film still strained.", "shortest_distance_across_A": "The shortest distance between an atom of the substrate and one of the film.", "interface_dipole_eV": "How far joining raises the film's levels against the substrate's, from where a common vacuum level puts them."}, "search": ["the learned potential PET-MAD, with D3's dispersion, relaxed 96 placings of 3 pairs of endings, and has a work of separation of 0.99 J/m² for this one", "K₂S₃ ends, before relaxing and in one cell of its face, in KS, S at 1.3 Å, KS at 2.0 Å, KS at 3.0 Å", "NbAs₂ ends, before relaxing and in one cell of its face, in Nb, As at 0.6 Å, As at 2.1 Å, Nb at 2.7 Å"], "other_endings": ["in the same DFT with NbAs₂ ending in As, Nb at 1.9 Å, As at 2.5 Å, which ranks 1.17 J/m² behind: electron barrier 0.91 eV, hole barrier 1.46 eV, dipole +2.09 eV and work of separation 0.42 J/m², with a bare work function of 5.03 eV for NbAs₂ and As–S nearest across (its joined cell's furthest atom, of As, moved 1.09 Å)", "in the same DFT with NbAs₂ ending in As, As at 0.4 Å, Nb at 2.3 Å, As at 2.9 Å, which ranks 1.31 J/m² behind: electron barrier 1.84 eV, hole barrier 0.53 eV, dipole +1.03 eV and work of separation 0.26 J/m², with a bare work function of 4.90 eV for NbAs₂ and As–K nearest across (its joined cell's furthest atom, of As, moved 0.64 Å)"], "bonding": "shortest distance across 2.36 Å (Nb–S, the film's atom first); contacts within 1.17 times their covalent radii and 0.7 Å of both atoms' shortest: Nb–S 11.1 per nm² at 2.36–2.62 Å", "structure": {"cell_A": [[6.13, 7.346, 0.0], [-6.13, 7.346, 0.0], [0.0, 0.0, 50.4]], "symbols": "K S S K S S K S S K K S S K S S K S S K K S S K S S K S S K K S S K S S K S S K K S S K S S K S S K K S S K S S K S S K K S S K S S K S S K K S S K S S K S S K As As Nb As As Nb As As Nb As As Nb As As Nb As As Nb As As Nb As As Nb As As Nb As As Nb As As Nb As As Nb As As Nb As As Nb As As Nb As As Nb As As Nb As As Nb As As Nb As As Nb As As Nb As As Nb As As Nb As As Nb", "substrate_atoms": 80, "positions_from_the_learned_potential_A": [[-0.76, 7.52, 6.95], [-3.81, 8.18, 6.85], [1.28, 2.2, 8.02], [2.0, 5.57, 8.7], [-1.05, 12.21, 8.83], [0.63, 1.19, 9.73], [-2.42, 9.36, 9.85], [4.52, 6.03, 10.48], [3.16, 4.86, 11.56], [0.1, 3.68, 11.79], [-4.86, 7.36, 12.65], [-1.76, 8.53, 12.86], [-3.11, 9.71, 13.93], [3.82, 5.72, 14.53], [0.78, 4.86, 14.74], [-3.74, 8.53, 15.54], [-0.65, 9.39, 15.75], [0.16, 6.04, 16.35], [-1.19, 12.21, 17.42], [1.91, 3.68, 17.63], [-3.04, 7.36, 18.5], [0.05, 1.19, 18.72], [-1.3, 9.71, 19.79], [-0.49, 13.06, 20.38], [2.6, 4.86, 20.59], [-1.92, 8.53, 21.4], [1.17, 2.04, 21.61], [1.98, 6.04, 22.2], [0.63, 4.86, 23.27], [-2.41, 11.03, 23.49], [-0.98, 7.32, 24.19], [-3.77, 8.4, 24.27], [-4.31, 9.23, 26.07], [0.81, 5.02, 26.95], [3.67, 6.34, 27.38], [-0.67, 8.17, 27.3], [-3.33, 7.3, 28.57], [2.61, 6.53, 29.19], [1.39, 2.75, 29.58], [-1.81, 10.95, 28.54], [5.37, 7.52, 6.95], [2.32, 8.18, 6.85], [1.28, 9.54, 8.02], [-4.13, 5.57, 8.7], [-1.05, 4.87, 8.83], [0.63, 8.54, 9.73], [3.71, 9.36, 9.85], [-1.61, 6.03, 10.48], [-2.97, 4.86, 11.56], [0.1, 11.03, 11.79], [1.27, 7.36, 12.65], [4.37, 8.53, 12.86], [3.02, 9.71, 13.93], [-2.31, 5.72, 14.53], [0.78, 12.21, 14.74], [2.39, 8.53, 15.54], [-0.65, 2.04, 15.75], [0.16, 13.38, 16.35], [-1.19, 4.86, 17.42], [1.91, 11.03, 17.63], [3.09, 7.36, 18.5], [0.05, 8.53, 18.72], [-1.3, 2.36, 19.79], [-0.49, 5.72, 20.38], [-3.53, 4.86, 20.59], [4.21, 8.53, 21.4], [1.17, 9.39, 21.61], [-4.15, 6.04, 22.2], [0.63, 12.21, 23.27], [-2.41, 3.68, 23.49], [4.7, 7.35, 24.32], [1.65, 9.01, 24.98], [-0.1, 9.63, 25.91], [1.37, 12.47, 26.24], [-2.09, 4.05, 27.48], [0.38, 0.59, 26.73], [1.83, 9.43, 28.29], [-1.73, 4.52, 29.51], [0.92, 12.3, 29.6], [4.85, 8.76, 28.82], [-1.34, 5.42, 43.55], [0.82, 6.43, 43.03], [-1.01, 6.29, 41.04], [-0.17, 8.75, 40.45], [0.72, 6.19, 38.94], [-1.51, 4.96, 38.34], [-0.27, 8.5, 36.43], [-1.05, 6.25, 36.05], [0.17, 4.87, 34.16], [1.05, 7.31, 33.56], [-1.13, 6.0, 32.03], [-0.35, 8.44, 31.64], [1.72, 9.09, 43.55], [-2.24, 2.75, 43.03], [2.06, 9.97, 41.04], [-3.24, 5.07, 40.45], [3.78, 9.86, 38.94], [1.55, 8.64, 38.34], [-3.34, 4.83, 36.43], [2.05, 9.92, 36.02], [3.26, 8.55, 34.1], [-2.04, 3.62, 33.42], [1.93, 9.64, 31.87], [-3.34, 4.78, 31.35], [1.72, 4.2, 43.55], [3.89, 5.2, 43.03], [2.06, 5.07, 41.04], [2.89, 7.52, 40.45], [3.78, 4.96, 38.94], [1.55, 3.74, 38.34], [2.79, 7.28, 36.43], [2.02, 5.03, 36.05], [-2.85, 11.01, 34.16], [4.12, 6.09, 33.53], [1.91, 4.84, 32.18], [2.79, 7.17, 31.44], [4.79, 7.87, 43.55], [0.82, 1.53, 43.03], [-1.01, 1.4, 41.04], [-0.17, 3.85, 40.45], [0.72, 1.29, 38.94], [4.62, 7.41, 38.34], [-0.27, 3.6, 36.43], [-1.05, 1.35, 36.03], [-5.92, 7.34, 34.12], [1.0, 2.45, 33.57], [5.03, 8.46, 31.95], [-0.24, 3.64, 31.34], [-4.41, 6.65, 43.55], [-2.24, 7.65, 43.03], [-4.07, 7.52, 41.04], [-3.24, 9.97, 40.45], [-2.35, 7.41, 38.94], [-4.58, 6.19, 38.34], [-3.34, 9.72, 36.43], [-4.1, 7.47, 36.04], [-2.87, 6.08, 34.13], [-2.05, 8.55, 33.61], [-4.14, 7.22, 32.01], [-3.48, 9.73, 31.56], [-1.34, 10.32, 43.55], [0.82, 11.33, 43.03], [-1.01, 11.19, 41.04], [-0.17, 13.64, 40.45], [0.72, 11.09, 38.94], [-1.51, 9.86, 38.34], [-0.27, 13.4, 36.43], [-1.02, 11.15, 36.05], [0.21, 9.79, 34.11], [1.04, 12.22, 33.51], [-1.21, 10.88, 31.92], [-0.23, 13.31, 31.48]], "relaxed_positions_A": [[-0.76, 7.52, 6.95], [-3.81, 8.18, 6.85], [1.28, 2.2, 8.02], [2.0, 5.57, 8.7], [-1.05, 12.21, 8.83], [0.63, 1.19, 9.73], [-2.42, 9.36, 9.85], [4.52, 6.03, 10.48], [3.16, 4.86, 11.56], [0.1, 3.68, 11.79], [-4.86, 7.36, 12.65], [-1.76, 8.53, 12.86], [-3.11, 9.71, 13.93], [3.82, 5.72, 14.53], [0.78, 4.86, 14.74], [-3.74, 8.53, 15.54], [-0.65, 9.39, 15.75], [0.16, 6.04, 16.35], [-1.19, 12.21, 17.42], [1.91, 3.68, 17.63], [-3.04, 7.36, 18.5], [0.05, 1.19, 18.72], [-1.3, 9.71, 19.79], [-0.49, 13.06, 20.38], [2.6, 4.86, 20.59], [-1.92, 8.53, 21.4], [1.17, 2.04, 21.61], [1.98, 6.04, 22.2], [0.63, 4.86, 23.27], [-2.41, 11.03, 23.49], [-0.74, 7.48, 24.14], [-3.7, 7.91, 24.65], [-4.47, 9.08, 26.16], [1.12, 5.22, 26.77], [4.11, 5.57, 26.33], [0.42, 7.32, 29.74], [-3.03, 7.25, 28.51], [3.61, 6.03, 29.8], [0.88, 2.47, 29.68], [-1.85, 10.75, 28.23], [5.37, 7.52, 6.95], [2.32, 8.18, 6.85], [1.28, 9.54, 8.02], [-4.13, 5.57, 8.7], [-1.05, 4.87, 8.83], [0.63, 8.54, 9.73], [3.71, 9.36, 9.85], [-1.61, 6.03, 10.48], [-2.97, 4.86, 11.56], [0.1, 11.03, 11.79], [1.27, 7.36, 12.65], [4.37, 8.53, 12.86], [3.02, 9.71, 13.93], [-2.31, 5.72, 14.53], [0.78, 12.21, 14.74], [2.39, 8.53, 15.54], [-0.65, 2.04, 15.75], [0.16, 13.38, 16.35], [-1.19, 4.86, 17.42], [1.91, 11.03, 17.63], [3.09, 7.36, 18.5], [0.05, 8.53, 18.72], [-1.3, 2.36, 19.79], [-0.49, 5.72, 20.38], [-3.53, 4.86, 20.59], [4.21, 8.53, 21.4], [1.17, 9.39, 21.61], [-4.15, 6.04, 22.2], [0.63, 12.21, 23.27], [-2.41, 3.68, 23.49], [4.67, 7.31, 24.07], [1.81, 8.79, 25.34], [0.05, 9.85, 25.81], [1.05, 12.78, 26.21], [-2.15, 4.35, 27.6], [-0.15, 2.47, 25.55], [1.77, 9.7, 28.3], [-2.07, 4.42, 29.66], [0.72, 12.43, 29.65], [4.84, 8.22, 27.83], [-1.72, 5.44, 43.62], [0.45, 6.45, 43.1], [-1.38, 6.31, 41.11], [-0.55, 8.76, 40.52], [0.34, 6.21, 39.01], [-1.89, 4.98, 38.41], [-0.65, 8.52, 36.5], [-1.4, 6.26, 36.12], [-0.18, 4.87, 34.21], [0.67, 7.33, 33.56], [-1.5, 6.07, 32.18], [-0.62, 8.45, 31.52], [1.35, 9.11, 43.62], [-2.62, 2.77, 43.1], [1.68, 9.98, 41.11], [-3.61, 5.09, 40.52], [3.41, 9.88, 39.01], [1.18, 8.65, 38.41], [-3.71, 4.84, 36.5], [1.66, 9.93, 36.11], [2.89, 8.56, 34.18], [-2.39, 3.66, 33.53], [1.59, 9.72, 32.1], [-3.72, 4.91, 31.45], [1.35, 4.21, 43.62], [3.51, 5.22, 43.1], [1.68, 5.09, 41.11], [2.52, 7.54, 40.52], [3.41, 4.98, 39.01], [1.18, 3.76, 38.41], [2.42, 7.29, 36.5], [1.67, 5.03, 36.12], [-3.22, 11.01, 34.21], [3.73, 6.12, 33.54], [1.56, 4.83, 32.22], [2.4, 7.25, 31.44], [4.41, 7.89, 43.62], [0.45, 1.55, 43.1], [-1.38, 1.41, 41.11], [-0.55, 3.87, 40.52], [0.34, 1.31, 39.01], [4.24, 7.43, 38.41], [-0.65, 3.62, 36.5], [-1.41, 1.37, 36.11], [-6.31, 7.34, 34.19], [0.67, 2.45, 33.59], [4.62, 8.51, 32.12], [-0.62, 3.63, 31.42], [-4.78, 6.66, 43.62], [-2.62, 7.67, 43.1], [-4.45, 7.54, 41.11], [-3.61, 9.99, 40.52], [-2.72, 7.43, 39.01], [-4.95, 6.21, 38.41], [-3.71, 9.74, 36.5], [-4.47, 7.48, 36.11], [-3.25, 6.1, 34.2], [-2.39, 8.57, 33.59], [-4.55, 7.3, 32.16], [-3.79, 9.75, 31.53], [-1.72, 10.34, 43.62], [0.45, 11.34, 43.1], [-1.38, 11.21, 41.11], [-0.55, 13.66, 40.52], [0.34, 11.1, 39.01], [-1.89, 9.88, 38.41], [-0.65, 13.42, 36.5], [-1.38, 11.16, 36.12], [-0.16, 9.79, 34.18], [0.66, 12.25, 33.54], [-1.51, 10.9, 32.02], [-0.67, 13.4, 31.41]], "largest_force_eV_per_A": 0.048}, "notes_on_the_results": {"warnings": ["NbAs₂ has few states at its Fermi level, which its faces, strain or doping can therefore move, and it's calculated without spin–orbit coupling.", "The joined cell has rearranged, moving an atom of K in K₂S₃ by 3.3 Å, and another search could end elsewhere.", "The crystals have begun to react or mix, and the values include that. These atoms have lost at least half of their shortest bonds to their own crystal, and are bonded to the other: 5 S of K₂S₃ (from S to Nb).", "Alone, the slab of NbAs₂ has rearranged, moving an atom of As by 1.8 Å. Its bare levels are that slab's, and the work is measured against it."]}, "run_times": ["structure search with the learned potential PET-MAD and D3 (152 atoms): 348 s on 16 vCPUs (Intel Xeon).", "r²SCAN+rVV10 potentials and edges of a bulk crystal in our DFT code (10 atoms): 6 s on 16 vCPUs (AMD EPYC).", "HSE06 band edges of a bulk crystal in our DFT code (10 atoms): 12 s on 16 vCPUs (AMD EPYC).", "r²SCAN+rVV10 relaxation of a slab in our DFT code, 8 runs (72 to 152 atoms): 69 to 1,491 s each on 16 vCPUs (AMD EPYC, Intel Xeon).", "r²SCAN+rVV10 single point of a slab in our DFT code, 3 runs (152 atoms): 529 to 886 s each on 60 vCPUs (AMD EPYC, Intel Xeon).", "r²SCAN+rVV10 single point of a slab in our DFT code, 4 runs (72 to 80 atoms): 175 to 451 s each on 16 vCPUs (Intel Xeon)."]}